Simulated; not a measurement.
{"formula": "Rb4K2In2O5", "space_group": "C2/m", "property": "orbital make-up of the electronic states", "method": {"name": "r²SCAN, with Löwdin's projections of the states", "program": "our DFT code", "known_error": "In our tests on 61 crystals, our DFT code and VASP agreed within 0.05 eV on a centre and 1 point on a share nine times in ten, but another choice of orbitals often changes a share by 10 to 60% of itself, and typically moves a centre by 0.1 eV, or by 0.3 for an early metal's d and 0.7 for a metal's p."}, "notes": ["Our DFT code projects the states on free atoms' orbitals, made orthogonal by Löwdin's method, and our own script averages over energy, so counts and shares are approximate.", "A shell's centre is the mean energy of the middle 80% of its filled states, over all its element's atoms, and its marks are the means around their 10% and 90% points. Its count includes its share of the bonds, so a formally empty shell has one too.", "What a shell has below the lowest energy that is counted, as in the 2s bands of N, O and F, is left out, so its count can be short.", "Energies are from the valence-band top, and states are counted down to −12 eV, or −17 for Rb 4p, K 3p and In 5s. A shell may have gaps between its marks, so its centre is a mean and needn't be a level. Weight in a distant band can pull a mark far out, and the centre too.", "The shares of the highest filled and the lowest empty state are means over any states that are degenerate with them. Those within 0.3 eV can differ, since a flatter band nearby can outweigh that state.", "The rest of the states lies in shells that aren't named, such as most elements' outer s, or in no orbital, as between the atoms. At the lowest empty state it is so large that the named shells are a poor description. Most metals' empty p shells aren't projected on, so their neighbours' counts and shares take in part of that weight.", "These states are calculated without spin–orbit coupling, which would split In 5p and Rb 4p.", "The remaining notes are on the crystal's structure and ground state.", "The gap of an oxide of Zn, Cd, In or tetravalent Sn in r²SCAN is often half the real one."], "structure": {"cell": {"a": 7.082, "b": 12.656, "c": 6.394, "beta": 95.69}, "sites": [["Rb", "4g", 0, 0.2223, 0], ["Rb", "4i", 0.3762, 0, 0.2164], ["K", "4h", 0, 0.2499, 0.5], ["In", "4i", 0.1266, 0, 0.703], ["O", "2a", 0, 0, 0], ["O", "8j", 0.2058, 0.365, 0.2643]], "relaxed_in": "r²SCAN", "starting_structure": "a guess, made by putting other elements into another crystal's structure, and relaxing or resizing it with learned potentials"}, "values": {"filled_shells": {"Rb 4p": {"electrons_per_atom": 5.9, "centre_eV": -11.17, "lower_mark_eV": -11.7, "upper_mark_eV": -10.8}, "K 3p": {"electrons_per_atom": 5.9, "centre_eV": -13.81, "lower_mark_eV": -14.0, "upper_mark_eV": -13.4}, "In 5s": {"electrons_per_atom": 0.8, "centre_eV": -4.46, "lower_mark_eV": -5.5, "upper_mark_eV": -1.3}, "In 5p": {"electrons_per_atom": 1.2, "centre_eV": -2.29, "lower_mark_eV": -5.2, "upper_mark_eV": -0.5}, "O 2p": {"electrons_per_atom": 5.2, "centre_eV": -1.61, "lower_mark_eV": -3.2, "upper_mark_eV": -1.0}}, "shares_within_0.3_eV_of_the_valence_band_top_percent": {"O 2p": 63, "In 5p": 18, "In 5s": 10, "the rest": 9}, "shares_within_0.3_eV_of_the_conduction_band_bottom_percent": {"In 5s": 25, "In 5p": 25, "O 2p": 16, "the rest": 34}, "shares_of_the_highest_filled_state_percent": {"O 2p": 65, "In 5p": 19, "In 5s": 10, "the rest": 7}, "shares_of_the_lowest_empty_state_percent": {"In 5s": 25, "In 5p": 18, "O 2p": 16, "the rest": 40}}, "ground_state": {"method": "r²SCAN", "program": "our DFT code", "energy_above_hull_meV_per_atom": 8, "magnetic_order": "none"}, "notes_on_the_results": {"notes": ["The highest energy at which Rb 4p holds most of the states is −10.57 eV, and the next band begins 5.00 eV above that. The highest energy at which K 3p holds most of the states is −13.72 eV, with no empty range between that and the next filled states."]}, "run_times": {"this_property": ["Our DFT code, r²SCAN single point with density of states (13 atoms, 4×4×4 k-mesh, 9×9×9 k-mesh for the density of states): 31 s on 16 vCPUs (Intel Xeon)."]}}